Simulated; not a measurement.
{"property": "segregation of a dopant, solute or vacancy to a planar fault", "host": "Ta", "host_structure": "bcc", "fault": "coherent twin boundary on (1 1 2)", "guest": "P on a site of Ta", "series": ["Guests on sites of Ta at the coherent twin boundary on (1 1 2) in bcc Ta"], "definition": "A segregation energy is that of the cell with the guest at a site, less that with it at the reference, 8.8 Å from the fault's middle. A negative one means that the fault binds the guest. The crystal is mirrored across the boundary. As the clean fault relaxed, its two sides moved 0.5 Å sideways from the ideal structure's.", "method": "r²SCAN, with plane waves and PAW, in a fixed periodic cell of 156 sites, in which the faults lie 18 Å apart and the guest 9.3 Å from its images. The learned potential PET-MAD, which knows no charge, relaxed 15 starts, with the guest or its neighbours pushed off each site. r²SCAN relaxed every atom, from each ideal site and from a form off it, keeping each start's symmetry, with each grain's centre held sideways. The plane waves faded out smoothly about a cutoff of 330 eV, with Gaussian smearing of 0.2 eV, and energies are taken to zero width. It was relaxed on 4×4×1 k-points, and its energy is on 7×6×2 (generalised). The DFT code's search for lower electronic states ran on each final structure, on the coarser mesh, and included magnetic ones. PBEsol and RPBE repeated the main sites as single points on r²SCAN's structures, at 300 and 300 eV. The structures were scaled by 0.993 for PBEsol and 1.010 for RPBE, which brings the pure host to that functional's own volume. There is no spin–orbit coupling, and no vibration or temperature. Neighbours are listed out to 3.49 Å, or to 1.22 times the nearest one's distance if that is more.", "known_errors": "These segregation energies haven't been checked against measurements. Wider or longer cells, or denser k-meshes, moved the energies of ten substitutional solutes in nonmagnetic elemental metals by 0.005 eV (5%) on average, and at most by 0.02. Larger cells weren't tried in compounds. A search with three times the starts and no symmetry changed one of 13 cases drawn at random, none of them an interstitial, by over 0.01 eV. That was Ni in TiN, by 0.06, which can leave its site in several directions. A metal's expansion is an estimate, corrected by the finer mesh's stress and a guessed stiffness, and can differ by 0.05 Å from its relaxed structure's.", "doubts": ["Some of these results are doubtful; see the notes after them."], "segregation_energy_on_the_site_nearest_the_fault's_middle_eV": {"r2SCAN": -0.275, "PBEsol": -0.287, "RPBE": -0.263}, "agreement": "The methods agree on the sign. They span 0.024, or 9% of their mean size.", "lowest_site_near_the_fault": {"height_ang": -2.08, "segregation_energy_eV": {"r2SCAN": -0.403, "PBEsol": -0.4, "RPBE": -0.402}}, "sites": [{"height_ang": -0.67, "segregation_energy_eV": {"r2SCAN": -0.275, "PBEsol": -0.287, "RPBE": -0.263}, "r2SCAN": {"without_the_guest": {"neighbours_ang": "1 Ta at 2.810, 2 Ta at 2.856, 2 Ta at 2.862, 1 Ta at 2.909, 4 Ta at 3.054, 1 Ta at 3.258, 2 Ta at 3.385", "bader_charge_e": 0.02}, "neighbours_ang": "1 Ta at 2.662, 2 Ta at 2.716, 1 Ta at 2.766, 1 Ta at 2.782, 1 Ta at 2.897, 1 Ta at 2.917, 1 Ta at 2.993, 1 Ta at 3.139, 1 Ta at 3.159, 1 Ta at 3.259, 1 Ta at 3.343", "move_off_the_site_ang": 0.29, "bader_charge_e": -1.39, "segregation_on_the_coarser_mesh_eV": -0.258}}, {"height_ang": -2.08, "segregation_energy_eV": {"r2SCAN": -0.403, "PBEsol": -0.4, "RPBE": -0.402}, "r2SCAN": {"without_the_guest": {"neighbours_ang": "1 Ta at 2.810, 1 Ta at 2.824, 2 Ta at 2.843, 2 Ta at 2.856, 2 Ta at 2.862, 1 Ta at 3.281, 2 Ta at 3.289, 2 Ta at 3.385", "bader_charge_e": -0.04}, "neighbours_ang": "1 Ta at 2.636, 3 Ta at 2.728, 1 Ta at 2.785, 3 Ta at 2.945, 1 Ta at 2.957, 2 Ta at 3.202", "move_off_the_site_ang": 0.31, "bader_charge_e": -1.43, "segregation_on_the_coarser_mesh_eV": -0.377}}, {"height_ang": -3.38, "segregation_energy_eV": {"r2SCAN": 0.069}, "r2SCAN": {"without_the_guest": {"neighbours_ang": "2 Ta at 2.843, 3 Ta at 2.862, 2 Ta at 2.868, 1 Ta at 2.909, 1 Ta at 3.258, 2 Ta at 3.289, 2 Ta at 3.301, 1 Ta at 3.318", "bader_charge_e": 0.02}, "neighbours_ang": "1 Ta at 2.698, 1 Ta at 2.709, 2 Ta at 2.784, 2 Ta at 2.852, 1 Ta at 2.986, 1 Ta at 3.007, 2 Ta at 3.078, 1 Ta at 3.209, 1 Ta at 3.387", "move_off_the_site_ang": 0.28, "bader_charge_e": -1.38, "segregation_on_the_coarser_mesh_eV": 0.083}}, {"height_ang": -7.44, "segregation_energy_eV": {"r2SCAN": -0.034}, "r2SCAN": {"without_the_guest": {"neighbours_ang": "7 Ta at 2.862, 1 Ta at 2.866, 3 Ta at 3.302, 3 Ta at 3.309", "bader_charge_e": 0.0}, "neighbours_ang": "1 Ta at 2.718, 1 Ta at 2.752, 1 Ta at 2.787, 2 Ta at 2.824, 1 Ta at 2.870, 1 Ta at 2.914, 1 Ta at 2.947, 1 Ta at 3.121, 1 Ta at 3.216, 1 Ta at 3.277, 1 Ta at 3.400, 1 Ta at 3.459", "move_off_the_site_ang": 0.19, "bader_charge_e": -1.37, "segregation_on_the_coarser_mesh_eV": -0.02}}, {"height_ang": -8.79, "role": "the reference", "stands_at_eV": 0.0, "r2SCAN": {"without_the_guest": {"neighbours_ang": "8 Ta at 2.862, 6 Ta at 3.307", "bader_charge_e": 0.0}, "neighbours_ang": "1 Ta at 2.745, 1 Ta at 2.761, 1 Ta at 2.804, 2 Ta at 2.829, 1 Ta at 2.854, 1 Ta at 2.876, 1 Ta at 2.923, 1 Ta at 3.155, 1 Ta at 3.244, 1 Ta at 3.299, 1 Ta at 3.385, 1 Ta at 3.433, 1 Ta at 3.443", "move_off_the_site_ang": 0.14, "bader_charge_e": -1.37}}], "relaxation_volume_at_the_reference_from_the_cell's_pressure_r2SCAN_ang3": -5.7, "clean_fault_r2SCAN": {"energy_mJ_per_m2": 255, "expansion_along_the_normal_ang": 0.04, "volume_for_each_site_ang3": 18.09}, "perfect_crystal_r2SCAN": {"space_group": "Im-3m (229)", "unstrained_cell_to_which_the_indices_refer": {"a_ang": 3.305, "b_ang": 3.305, "c_ang": 3.305, "alpha": 90.0, "beta": 90.0, "gamma": 90.0}, "bulk_modulus_at_fixed_shape_and_sites_GPa": 200}, "structures_r2SCAN": {"about": "The atoms are those nearest the guest, in Å from it, with z along the fault's normal.", "cell_ang": [[0.0, -9.348, 0.0], [8.587, 4.674, 0.0], [0.0, 0.0, 35.15]], "at_a_height_of_-0.67_ang": ["P 0.000 0.000 0.000", "Ta 0.911 -2.174 -1.236", "Ta -0.997 0.206 -2.518", "Ta -2.701 0.233 0.179", "Ta -0.349 0.219 2.735", "Ta 2.764 0.217 0.227", "Ta 0.877 2.490 -1.193", "Ta -1.343 -2.116 1.491", "Ta 1.523 -2.094 1.503", "Ta 1.862 0.192 -2.521", "Ta -1.957 -2.158 -1.222", "Ta -1.355 2.556 1.500", "Ta 1.552 2.535 1.531", "Ta -1.992 2.607 -1.229", "Ta 2.502 0.216 3.002", "Ta -3.289 0.225 2.894", "Ta -0.015 -2.145 -3.882", "Ta 3.746 -2.114 -1.184", "Ta 0.054 -4.492 0.166", "Ta -3.838 0.211 -2.508", "Ta -0.020 2.544 -3.865", "Ta 3.750 2.527 -1.177", "Ta 0.499 -2.088 4.199", "Ta 0.502 2.518 4.208", "Ta -4.185 -2.114 1.534", "Ta -0.983 -4.471 -2.523", "Ta 2.849 -2.131 -3.861", "Ta -2.347 -2.105 4.212", "Ta -2.878 -2.128 -3.865", "Ta -2.841 -4.450 0.195"], "at_the_reference": ["P 0.000 0.000 0.000", "Ta 0.911 2.275 -1.236", "Ta -1.010 -0.081 -2.568", "Ta 2.800 -0.085 0.112", "Ta 0.894 -2.397 -1.209", "Ta -0.974 2.234 1.438", "Ta -2.850 -0.086 0.115", "Ta 0.906 -0.085 2.728", "Ta -0.961 -2.368 1.419", "Ta 1.833 -0.074 -2.567", "Ta -1.959 2.269 -1.241", "Ta 1.897 2.277 1.451", "Ta -1.979 -2.443 -1.254", "Ta -1.947 -0.079 2.827", "Ta 1.917 -2.454 1.468", "Ta -0.060 2.264 -3.920", "Ta 3.760 2.262 -1.226", "Ta -0.062 -2.416 -3.912", "Ta -0.035 4.605 0.110", "Ta 3.762 -2.423 -1.218", "Ta -3.861 -0.081 -2.573", "Ta -3.823 2.253 1.449", "Ta 3.781 -0.085 2.785", "Ta -0.026 2.251 4.122", "Ta -3.827 -2.420 1.444", "Ta -0.024 -2.413 4.118"]}, "notes_on_the_results": {"doubts": ["The two farthest sites differ by 0.034 eV, or 8% of the largest energy near the fault, so the reference is that uncertain."]}, "run_times": ["r²SCAN relaxation of the perfect crystal, in the DFT code (1 atoms): 18 s on 8 vCPUs (AMD EPYC).", "a search of a boundary's structures on the learned potential PET-MAD (26 atoms): 58 s on 16 vCPUs (AMD EPYC).", "r²SCAN relaxation of a fault, with single points of it and of the perfect crystal, in the DFT code, in which at least one calculation stopped for want of memory (26 atoms): 2,275 s on 16 vCPUs (AMD EPYC).", "a search of a guest's sites and forms on the learned potential PET-MAD (156 atoms): 88 s on 16 vCPUs (AMD EPYC).", "r²SCAN runs of the wide cell without a guest, in the DFT code, 2 runs (156 atoms): 664 to 1,662 s each on 16 vCPUs (AMD EPYC, Intel Xeon).", "r²SCAN relaxation and single point of a guest at one site, in the DFT code, 10 runs (156 atoms): 2,450 to 9,371 s each on 32 vCPUs (AMD EPYC, AMD EPYC 9755, Intel Xeon).", "PBEsol search for the perfect crystal's volume, in the DFT code (1 atoms): 7 s on 8 vCPUs (AMD EPYC).", "PBEsol single points on r²SCAN's structures, in the DFT code, 2 runs (156 atoms): 1,842 to 1,995 s each on 32 vCPUs (AMD EPYC 9755).", "PBEsol single points on r²SCAN's structures, in the DFT code (156 atoms): 1,491 s on 16 vCPUs (Intel Xeon 6975P-C).", "RPBE search for the perfect crystal's volume, in the DFT code (1 atoms): 6 s on 8 vCPUs (AMD EPYC).", "RPBE single points on r²SCAN's structures, in the DFT code, 2 runs (156 atoms): 48 s each on one H100.", "RPBE single points on r²SCAN's structures, in the DFT code (156 atoms): 1,755 s on 16 vCPUs (Intel Xeon 6975P-C)."]}